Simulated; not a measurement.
{"series": "Wet etching by water, helped by acetic acid, with 3 further water molecules: Si–OSiH₃, with OH or OSiH₃ on the centre", "what_changes": "the number of OSiH₃ groups on the centre", "about": "These values are gathered from the members' own records, and the series may have further members that aren't given here. A pair of members is compared in the methods that have both. The methods disagree on it if two put it in opposite orders, each by more than any stated margin, and it's otherwise too close to tell if one is within that margin. Signs are counted likewise. A percentage is null where the mean size is within the margin. Agreement between methods doesn't show that they're right.", "quantities": [{"quantity": "the free-energy barrier at 25 °C, in kJ/mol, as the largest rise from the separate reactants, their complex or an intermediate", "methods_and_checks": ["Each cluster is a free molecule, whose name gives the bond that breaks after a dash, or as atoms 1 and 2 of its SMILES, and one step's rate isn't a film's etch rate. The functionals' values are def2-TZVPD single points by PySCF 2.15.1, in SMD water unless another continuum is named, on B3LYP-D4's structures, which a learned potential proposed, and with B3LYP-D4's vibrations. Any CCSD(T) is Psi4 1.11's DLPNO, with MP2's correction to the basis limit and ωB97M-V's solvation. The separate reactants are the cluster alone, and the etchant with its waters, each at 1 mol/L but for water, which is pure. Every method's barrier is along the path whose top is the lowest found by ωB97M-V, though it may start from a minimum beside that path, and every method's highest free energy is on that same path, which needn't be the lowest by the other methods. These calculations missed their check against measurements. ωB97M-V's barriers are 13 kJ/mol (17%) off on average for molecules in water, and order 49 of 53 clearly different pairs rightly, but its differences are about as far off as the measured ones are large. Against films' etch rates it's 27 kJ/mol (30%) off for Si, Ge and their compounds, and 44 (54%) too low for metals' oxides. It orders only 24 of 35 clear pairs of films rightly, and wrongly makes nitride faster than silica in dilute HF, and Ge slower than Si in H₂O₂.", "Water's own path also runs in such a bath, so a barrier above water's doesn't mean that this etchant slows the step."], "members": [{"member": "Si(OH)₃–OSiH₃", "note": "Associative.", "ωB97M-V": 84.5, "PBE0-D3(BJ)": 81.9, "r²SCAN-D4": 75.8, "LC-ωPBE-D3(BJ)": 85.7, "ωB97M-V in C-PCM": 90.3}, {"member": "Si(OSiH₃)(OH)₂–OSiH₃", "note": "Associative.", "ωB97M-V": 86.0, "PBE0-D3(BJ)": 81.7, "r²SCAN-D4": 76.6, "LC-ωPBE-D3(BJ)": 85.6, "ωB97M-V in C-PCM": 92.6}, {"member": "Si(OSiH₃)₂(OH)–OSiH₃", "note": "Associative.", "ωB97M-V": 92.2, "PBE0-D3(BJ)": 85.4, "r²SCAN-D4": 75.5, "LC-ωPBE-D3(BJ)": 88.8, "ωB97M-V in C-PCM": 92.4}], "agreement": {"margin": 4.0, "all methods": {"on_each_member's_sign": {"agree": 3, "disagree": 0}, "on_each_pair's_order": {"agree": 0, "disagree": 0, "too_close_to_tell": 3}}, "PBE0-D3(BJ) against ωB97M-V": {"on_each_member's_sign": {"agree": 3, "disagree": 0}, "on_each_pair's_order": {"agree": 0, "disagree": 0, "too_close_to_tell": 3}, "mean_difference": -4.57, "mean_absolute_difference_as_percent_of_the_mean_size": 5.2, "mean_absolute_difference_in_changes_between_members_as_percent_of_their_mean_size": 54.5}, "r²SCAN-D4 against ωB97M-V": {"on_each_member's_sign": {"agree": 3, "disagree": 0}, "on_each_pair's_order": {"agree": 0, "disagree": 0, "too_close_to_tell": 3}, "mean_difference": -11.6, "mean_absolute_difference_as_percent_of_the_mean_size": 13.2, "mean_absolute_difference_in_changes_between_members_as_percent_of_their_mean_size": 103.9}, "LC-ωPBE-D3(BJ) against ωB97M-V": {"on_each_member's_sign": {"agree": 3, "disagree": 0}, "on_each_pair's_order": {"agree": 0, "disagree": 0, "too_close_to_tell": 3}, "mean_difference": -0.867, "mean_absolute_difference_as_percent_of_the_mean_size": 1.9, "mean_absolute_difference_in_changes_between_members_as_percent_of_their_mean_size": 59.7}, "ωB97M-V in C-PCM against ωB97M-V": {"on_each_member's_sign": {"agree": 3, "disagree": 0}, "on_each_pair's_order": {"agree": 0, "disagree": 0, "too_close_to_tell": 3}, "mean_difference": 4.2, "mean_absolute_difference_as_percent_of_the_mean_size": 4.8, "mean_absolute_difference_in_changes_between_members_as_percent_of_their_mean_size": 83.1}}}, {"quantity": "the path's highest free energy above the separate reactants at 25 °C, in kJ/mol", "methods_and_checks": ["Each cluster is a free molecule, whose name gives the bond that breaks after a dash, or as atoms 1 and 2 of its SMILES, and one step's rate isn't a film's etch rate. The functionals' values are def2-TZVPD single points by PySCF 2.15.1, in SMD water unless another continuum is named, on B3LYP-D4's structures, which a learned potential proposed, and with B3LYP-D4's vibrations. Any CCSD(T) is Psi4 1.11's DLPNO, with MP2's correction to the basis limit and ωB97M-V's solvation. The separate reactants are the cluster alone, and the etchant with its waters, each at 1 mol/L but for water, which is pure. Every method's barrier is along the path whose top is the lowest found by ωB97M-V, though it may start from a minimum beside that path, and every method's highest free energy is on that same path, which needn't be the lowest by the other methods. These calculations missed their check against measurements. ωB97M-V's barriers are 13 kJ/mol (17%) off on average for molecules in water, and order 49 of 53 clearly different pairs rightly, but its differences are about as far off as the measured ones are large. Against films' etch rates it's 27 kJ/mol (30%) off for Si, Ge and their compounds, and 44 (54%) too low for metals' oxides. It orders only 24 of 35 clear pairs of films rightly, and wrongly makes nitride faster than silica in dilute HF, and Ge slower than Si in H₂O₂.", "Water's own path also runs in such a bath, so a barrier above water's doesn't mean that this etchant slows the step."], "members": [{"member": "Si(OH)₃–OSiH₃", "ωB97M-V": 84.5, "PBE0-D3(BJ)": 81.9, "r²SCAN-D4": 75.8, "LC-ωPBE-D3(BJ)": 85.7, "ωB97M-V in C-PCM": 90.3}, {"member": "Si(OSiH₃)(OH)₂–OSiH₃", "ωB97M-V": 86.0, "PBE0-D3(BJ)": 81.7, "r²SCAN-D4": 76.6, "LC-ωPBE-D3(BJ)": 85.6, "ωB97M-V in C-PCM": 92.6}, {"member": "Si(OSiH₃)₂(OH)–OSiH₃", "ωB97M-V": 92.2, "PBE0-D3(BJ)": 85.4, "r²SCAN-D4": 75.5, "LC-ωPBE-D3(BJ)": 88.8, "ωB97M-V in C-PCM": 92.4}], "agreement": {"margin": 4.0, "all methods": {"on_each_member's_sign": {"agree": 3, "disagree": 0}, "on_each_pair's_order": {"agree": 0, "disagree": 0, "too_close_to_tell": 3}}, "PBE0-D3(BJ) against ωB97M-V": {"on_each_member's_sign": {"agree": 3, "disagree": 0}, "on_each_pair's_order": {"agree": 0, "disagree": 0, "too_close_to_tell": 3}, "mean_difference": -4.57, "mean_absolute_difference_as_percent_of_the_mean_size": 5.2, "mean_absolute_difference_in_changes_between_members_as_percent_of_their_mean_size": 54.5}, "r²SCAN-D4 against ωB97M-V": {"on_each_member's_sign": {"agree": 3, "disagree": 0}, "on_each_pair's_order": {"agree": 0, "disagree": 0, "too_close_to_tell": 3}, "mean_difference": -11.6, "mean_absolute_difference_as_percent_of_the_mean_size": 13.2, "mean_absolute_difference_in_changes_between_members_as_percent_of_their_mean_size": 103.9}, "LC-ωPBE-D3(BJ) against ωB97M-V": {"on_each_member's_sign": {"agree": 3, "disagree": 0}, "on_each_pair's_order": {"agree": 0, "disagree": 0, "too_close_to_tell": 3}, "mean_difference": -0.867, "mean_absolute_difference_as_percent_of_the_mean_size": 1.9, "mean_absolute_difference_in_changes_between_members_as_percent_of_their_mean_size": 59.7}, "ωB97M-V in C-PCM against ωB97M-V": {"on_each_member's_sign": {"agree": 3, "disagree": 0}, "on_each_pair's_order": {"agree": 0, "disagree": 0, "too_close_to_tell": 3}, "mean_difference": 4.2, "mean_absolute_difference_as_percent_of_the_mean_size": 4.8, "mean_absolute_difference_in_changes_between_members_as_percent_of_their_mean_size": 83.1}}}]}